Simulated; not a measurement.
{"formula": "Sr8GaRh3O16", "space_group": "I-42m", "property": "magnetic ground state among collinear orders", "method": {"name": "r²SCAN", "program": "dft", "known_error": "On oxides and halides that come out as metals without a U in our tests, it told rightly whether a magnet has a net moment or is an antiferromagnet in 25 of 44, and gave moments to 32 of 38 that have no magnetic order. Its competing phases and elements may have used one too. Put on one zero, their energies agreed within 0.13 meV per atom in nine of ten, but about one magnetic run in fifty ended in another state."}, "notes": ["The moments are spins alone, and a site's is that within a sphere whose radius is about 0.4 of its atom's shortest bond. That holds only a third to three quarters of a 4d or 5d ion's spin.", "A label such as Rh1 counts that element's sites, in the structure's order.", "Without a U, r²SCAN can turn an insulating oxide or halide with moments into a metal.", "r²SCAN can give a metal moments that are too large, or that the real one lacks, and can choose the wrong order."], "caution": "Some of these results are doubtful; see the notes after them.", "structure": {"cell": {"a": 5.486, "c": 25.354}, "sites": [["Sr", "4e", 0, 0, 0.1744], ["Sr", "4e", 0, 0, 0.3242], ["Sr", "8h", 0, 0.5, 0.0709], ["Ga", "2a", 0, 0, 0], ["Rh", "2b", 0, 0, 0.5], ["Rh", "4d", 0, 0.5, 0.25], ["O", "4e", 0, 0, 0.0778], ["O", "4e", 0, 0, 0.421], ["O", "8h", 0, 0.5, 0.1691], ["O", "8i", 0.2052, 0.2052, 0.2498], ["O", "8i", 0.2485, 0.2485, 0.5]], "relaxed_in": "r²SCAN", "starting_structure": "a guess, made by putting other elements into another crystal's structure, and relaxing or resizing it with learned potentials"}, "values": {"magnetic_order": "antiferromagnetic", "kind_of_order_is_decided_in_this_method": false, "net_moment_μB_per_formula_unit": 0.0, "site_moments_μB": {"Rh1": [0.83, -0.83], "Rh2": [0.55, -0.55], "O1": [0.05, -0.05], "O2": [0.07, -0.07], "O3": [0.03, -0.03], "O4": [0.14, -0.14], "O5": [0.17, -0.17, 0.09, -0.09]}, "list_of_orders": [{"order": "parallel spins", "energy_meV_per_magnetic_atom": 0}, {"order": "the ground state's order (spins opposed in none of the Rh2–Rh2 pairs at 3.88 Å, none of the Rh1–Rh1 pairs at 5.49 Å and half of the Rh1–Rh2 pairs at 6.90 Å)", "energy_meV_per_magnetic_atom": 1.0}, {"order": "spins opposed in none of the Rh2–Rh2 pairs at 3.88 Å, none of the Rh1–Rh1 pairs at 5.49 Å and all of the Rh1–Rh2 pairs at 6.90 Å", "energy_meV_per_magnetic_atom": 5.0}, {"order": "spins opposed in all of the Rh2–Rh2 pairs at 3.88 Å, none of the Rh1–Rh1 pairs at 5.49 Å and half of the Rh1–Rh2 pairs at 6.90 Å (0.2 to 0.8 μB on Rh)", "energy_meV_per_magnetic_atom": 39}]}, "ground_state": {"method": "r²SCAN", "program": "dft", "energy_above_hull_meV_per_atom": 0}, "notes_on_the_results": {"notes": ["By their coarse meshes of k-points, the list's energies can be several meV off.", "The magnetic order is undecided, since the lowest states are too close to rank with confidence. One of them has a net moment of 4.0 μB per formula unit, and the values are for another. Spins are parallel out to 5.49 Å, and opposed in half of the Rh1–Rh2 pairs at 6.91 Å and in none of the Rh1–Rh1 pairs at 7.76 Å. The spins form (001) layers 6.3 Å apart, two up and two down. The pairs that O bridges at over 140° are Rh–O–Rh at 3.88 Å (160°), all parallel.", "This is the lowest state found from 13 collinear starts. The list's distances and energies, per Rh, are from rougher runs with fewer k-points, on the structure relaxed from parallel spins. With the two compared states relaxed and with the full k-points, this state lies 3.6 meV per Rh below parallel spins. The list leaves out further states, from +12.2 up.", "In its magnetic order, a distortion strains the crystal by up to 0.3% and shifts atoms by up to 0.01 Å, which is averaged out in the structure that is given. Before that averaging, Rh1 has 6 O (2 at 1.91, 2 at 1.95 and 2 at 2.00 Å).", "The ground state leaves out spin–orbit coupling, which is strong on Rh, and can change or remove the moments, and with them the order and any gap."]}}